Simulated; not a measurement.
{"subject": "Diffusion of F as an interstitial along the Σ3 (112)[1-10] symmetric tilt boundary of NiAl (CsCl type)", "series": ["Interstitials diffusing along the Σ3 (112)[1-10] symmetric tilt boundary of NiAl (CsCl type), in which the moving element changes", "Diffusion of F as an interstitial along grain boundaries of NiAl (CsCl type), in which the boundary changes"], "method": "Plane-wave PAW r²SCAN, at a cutoff of 570 eV, with no spin–orbit coupling, zero-point energy, tunnelling or entropy. The periodic cell has 176 sites and one defect, 9.5 Å from its images. Its size is fixed, as are the atoms at its second boundary, 13.0 Å away. The perfect crystal's cell has 128 sites, and meshes that are about as dense. A learned potential proposed the defect's forms and the hops between them, some of several atoms at once, within about 4.5 Å of the boundary. An optimiser of ours then relaxed on r²SCAN's forces the forms that might be lowest, and the forms and saddles of the lowest routes, aiming at 0.03 eV/Å, on 5 k-points and with a Gaussian smearing of 0.25 eV. Those runs had no spin. Hops in which atoms pass from site to site in a ring round the cell, or that take an antisite about half its width from the rest of the defect, were left out. Each relaxed hop was traced from end to end, in steps that move no atom by more than about 1 Å, so a short one may have no points but its ends and its top. No frequencies were calculated. Each energy is a single point on 29 k-points, with a search for lower electronic states, extrapolated from a smearing of 0.15 eV. There the program solves a few k-points and interpolates to the rest, and the search's trials take a coarser mesh. The other methods are such single points on r²SCAN's deciding structures, on 29 k-points, scaled to their own volume of NiAl: PBEsol (510 eV, lengths × 0.9993) and RPBE (510 eV, lengths × 1.0186). Lengths, charges and moments are r²SCAN's. A route is a chain of hops that carries F on without end, at least partly along the named direction, and its migration barrier is its highest point over that defect's lowest form. Each migration barrier counts from the lowest state in its own cell, so where the boundary binds the mover it can have a higher one than the crystal and still carry more.", "known_errors": "In random cases without a gap, a second search, twice as hard and on another potential, changed the easiest direction's value by 0.03 eV on average (2% of the mean value), and by over 0.1 eV in 4 of 32, and the other direction's by 0.02 eV on average (1% of the mean value), and by over 0.1 eV in 3 of 32. In tests, mostly of metals' grain boundaries, a new search in a cell of about twice the area changed the easiest direction's value by 0.15 eV on average (8% of the mean value), and by over 0.1 eV in 7 of 12, and the other direction's by 0.13 eV on average (6% of the mean value), and by over 0.1 eV in 3 of 11. One ordered boundary or interface at 0 K isn't a real one, which is more disordered and has many routes.", "lab_check": "Too few measurements could be compared to pass or fail our migration barriers in conducting compounds. The mean error of r²SCAN was 1.56 eV for 3 loosely measured activation energies of guests in films of TiN (205% of their size, with all of ours too high). Such measurements disagree widely, and a film may have open gaps between its grains.", "clean_boundary": {"method": "r²SCAN", "crystal": "CsCl type", "sigma": 3, "disorientation_deg": 60.0, "energy_J_m2": 0.427, "excess_volume_A": 0.12, "roomiest_hole_radius_A": 1.81, "roomiest_hole_radius_in_the_bulk_A": 1.6, "repeat_in_coincidence_cells": 1, "found_by": "A search of 1,011 trials on interatomic potentials, ranked by the learned PET-MAD, varied the grains' slide, the boundary's number of atoms and its repeat, at the crystal's composition. r²SCAN relaxed the lowest candidates, and this is the lowest of those that ended soundly, or the simplest that ties with it."}, "in_the_perfect_crystal": [{"defect": "F as an interstitial", "searched": {"PET-MAD": {"starts": 23, "forms": 2, "paths": 85}, "r²SCAN": {"forms": 1, "paths": 7, "further_tops_looked_at": 5}}, "forms": [{"form": "A", "F": {"neighbours_A": {"Al": [1.77, 1.77], "Ni": [2.11, 2.12]}, "next_atom_beyond_those_A": 2.57, "Voronoi_volume_A3": 9.3}, "over_the_lowest_form_eV": {"r²SCAN": 0.0}}], "main_hops": [{"hop": 1, "between_forms": ["A", "A"], "atoms_that_move_A": [["F", 0.85]], "F_at_the_top": {"neighbours_A": {"Al": [1.76, 1.76]}, "next_atom_beyond_those_A": 2.09, "Voronoi_volume_A3": 9.3, "Bader_charge_e": -1.03}, "top_over_its_two_ends_eV": {"r²SCAN": [0.01, 0.01]}, "top_over_the_lowest_form_eV": {"r²SCAN": 0.01}}, {"hop": 2, "between_forms": ["A", "A"], "atoms_that_move_A": [["F", 2.21]], "F_at_the_top": {"neighbours_A": {"Al": [1.79, 2.18, 2.18], "Ni": [1.98, 1.98]}, "next_atom_beyond_those_A": 2.65, "Voronoi_volume_A3": 9.2, "Bader_charge_e": -1.02}, "top_over_its_two_ends_eV": {"r²SCAN": [0.34, 0.34]}, "top_over_the_lowest_form_eV": {"r²SCAN": 0.34}}], "lowest_route_in_any_direction": {"hops_in_a_repeat": 3, "repeat_A": 2.86, "highest_hop": 2, "migration_barrier_eV": {"r²SCAN": 0.34, "PBEsol": 0.24, "RPBE": 0.3}}}], "at_the_boundary": [{"defect": "F as an interstitial", "searched": {"PET-MAD": {"starts": 82, "forms": 23, "paths": 583}, "r²SCAN": {"forms": 7, "paths": 11, "further_tops_looked_at": 27}}, "forms": [{"form": "A", "F": {"height_A": 0.0, "neighbours_A": {"Al": [1.75, 1.75]}, "next_atom_beyond_those_A": 2.4, "Voronoi_volume_A3": 10.0}, "over_the_lowest_form_eV": {"r²SCAN": 0.0}}, {"form": "B", "F": {"height_A": 0.0, "neighbours_A": {"Al": [1.82, 1.83, 1.98], "Ni": [2.05]}, "next_atom_beyond_those_A": 2.81, "Voronoi_volume_A3": 9.7}, "over_the_lowest_form_eV": {"r²SCAN": 0.06}}, {"form": "C", "F": {"height_A": 0.86, "neighbours_A": {"Al": [1.77, 1.81], "Ni": [2.07, 2.22]}, "next_atom_beyond_those_A": 2.59, "Voronoi_volume_A3": 9.6}, "over_the_lowest_form_eV": {"r²SCAN": 0.4}}, {"form": "D", "F": {"height_A": 0.0, "neighbours_A": {"Al": [1.76], "Ni": [1.98, 1.99, 2.08]}, "next_atom_beyond_those_A": 2.75, "Voronoi_volume_A3": 9.9}, "over_the_lowest_form_eV": {"r²SCAN": 0.47}}, {"form": "E", "F": {"height_A": 1.21, "neighbours_A": {"Al": [1.8, 1.82], "Ni": [2.05, 2.06]}, "next_atom_beyond_those_A": 2.67, "Voronoi_volume_A3": 9.6}, "over_the_lowest_form_eV": {"r²SCAN": 0.6}}], "main_hops": [{"hop": 1, "between_forms": ["B", "C"], "atoms_that_move_A": [["F", 2.22]], "F_at_the_top": {"height_A": 0.86, "neighbours_A": {"Al": [1.77, 1.81], "Ni": [2.07, 2.22]}, "next_atom_beyond_those_A": 2.59, "Voronoi_volume_A3": 9.5}, "top": "Its higher end, as no barrier was found between the two.", "top_over_its_two_ends_eV": {"r²SCAN": [0.34, 0.0]}, "top_over_the_lowest_form_eV": {"r²SCAN": 0.4}}, {"hop": 2, "between_forms": ["B", "D"], "atoms_that_move_A": [["F", 2.46]], "F_at_the_top": {"height_A": 0.0, "neighbours_A": {"Al": [1.74], "Ni": [1.95, 1.95]}, "next_atom_beyond_those_A": 2.49, "Voronoi_volume_A3": 10.1}, "top_over_its_two_ends_eV": {"r²SCAN": [0.66, 0.25]}, "top_over_the_lowest_form_eV": {"r²SCAN": 0.72}}, {"hop": 3, "between_forms": ["C", "D"], "atoms_that_move_A": [["F", 1.78]], "F_at_the_top": {"height_A": 0.0, "neighbours_A": {"Al": [1.74], "Ni": [1.95, 1.95]}, "next_atom_beyond_those_A": 2.5, "Voronoi_volume_A3": 10.1}, "top_over_its_two_ends_eV": {"r²SCAN": [0.32, 0.25]}, "top_over_the_lowest_form_eV": {"r²SCAN": 0.72}}, {"hop": 4, "between_forms": ["D", "D"], "atoms_that_move_A": [["F", 2.02]], "F_at_the_top": {"height_A": 1.31, "neighbours_A": {"Al": [1.78, 1.78]}, "next_atom_beyond_those_A": 2.15, "Voronoi_volume_A3": 9.4}, "top_over_its_two_ends_eV": {"r²SCAN": [0.33, 0.33]}, "top_over_the_lowest_form_eV": {"r²SCAN": 0.8}}, {"hop": 5, "between_forms": ["C", "E"], "atoms_that_move_A": [["F", 2.25]], "F_at_the_top": {"height_A": 1.07, "neighbours_A": {"Al": [1.77, 2.14, 2.33], "Ni": [1.96, 2.12]}, "next_atom_beyond_those_A": 2.76, "Voronoi_volume_A3": 9.6}, "top_over_its_two_ends_eV": {"r²SCAN": [0.48, 0.29]}, "top_over_the_lowest_form_eV": {"r²SCAN": 0.89}}, {"hop": 6, "between_forms": ["D", "E"], "atoms_that_move_A": [["F", 1.69]], "F_at_the_top": {"height_A": 1.0, "neighbours_A": {"Al": [1.82, 2.13, 2.2], "Ni": [1.95, 2.01]}, "next_atom_beyond_those_A": 2.79, "Voronoi_volume_A3": 9.3}, "top_over_its_two_ends_eV": {"r²SCAN": [0.5, 0.37]}, "top_over_the_lowest_form_eV": {"r²SCAN": 0.97}}], "lowest_route_along_[1-10]": {"hops_in_a_repeat": 4, "repeat_A": {"[1-10]": 4.05, "[11-1]": 0.0}, "highest_hop": 4, "migration_barrier_eV": {"r²SCAN": 0.8, "PBEsol": 0.76, "RPBE": 0.75}}, "lowest_route_along_[11-1]": {"hops_in_a_repeat": 3, "repeat_A": {"[1-10]": 0.0, "[11-1]": 4.96}, "highest_hop": 6, "migration_barrier_eV": {"r²SCAN": 0.97, "PBEsol": 0.84, "RPBE": 0.9}}}], "result": {"in the perfect crystal": {"migration_barrier_eV": {"r²SCAN": 0.34, "PBEsol": 0.24, "RPBE": 0.3}}, "along [1-10]": {"migration_barrier_eV": {"r²SCAN": 0.8, "PBEsol": 0.76, "RPBE": 0.75}}, "along [11-1]": {"migration_barrier_eV": {"r²SCAN": 0.97, "PBEsol": 0.84, "RPBE": 0.9}}, "segregation_energy_eV_negative_if_bound": {"r²SCAN": -0.85, "PBEsol": -0.81, "RPBE": -0.81}, "easiest_top_over_the_lowest_state_in_the_perfect_crystal_eV": {"r²SCAN": -0.05, "PBEsol": -0.05, "RPBE": -0.06}, "easiest_direction_less_the_perfect_crystal_eV": {"r²SCAN": 0.46, "PBEsol": 0.52, "RPBE": 0.44}, "agreement": "The methods agree on the sign. In r²SCAN, PBEsol and RPBE the migration barrier is higher along the boundary. They span 0.08 eV, or 15% of the largest.", "with_the_segregation_energy_counted": {"about": "That difference plus the segregation energy is the change in the activation energy of the flux that this defect carries, while it's dilute and in equilibrium with the perfect crystal. A strongly bound one soon fills its sites, and then gains less. Another defect may carry more.", "easiest_direction_less_the_perfect_crystal_eV": {"r²SCAN": -0.4, "PBEsol": -0.29, "RPBE": -0.36}, "agreement": "The methods agree on the sign. In r²SCAN, PBEsol and RPBE that flux has a lower activation energy along the boundary. They span 0.11 eV, or 28% of the largest."}, "log10_rates": {"about": "The common logarithm of (kT/h) exp(−E/kT), per second, with that migration barrier as E. The prefactor is assumed, and entropies and correlation are left out, so it may be off by a few powers of ten. It's for a defect that is already there.", "at_100_C": {"easiest direction": {"r²SCAN": 2.1, "PBEsol": 2.6, "RPBE": 2.8, "spread": 0.7}, "perfect crystal": {"r²SCAN": 8.3, "PBEsol": 9.6, "RPBE": 8.8, "spread": 1.3}}, "at_400_C": {"easiest direction": {"r²SCAN": 7.2, "PBEsol": 7.5, "RPBE": 7.5, "spread": 0.3}, "perfect crystal": {"r²SCAN": 10.6, "PBEsol": 11.4, "RPBE": 10.9, "spread": 0.8}}}}, "structures": {"of": "F as an interstitial, at the boundary, relaxed in r²SCAN", "cell_A": [[8.0999, 4.9602, 0.0], [-8.0999, 4.9602, 0.0], [0.0, 0.0, 25.9508]], "boundary_at_z_A": 12.98, "symbols": "Al Ni Ni Al Al Ni Al Ni Ni Al Al Ni Al Ni Ni Al Al Ni Al Ni Ni Al Al Ni Ni Al Al Ni Al Ni Ni Al Al Ni Ni Al Ni Al Al Ni Al Ni Al Ni Ni Al Ni Al Al Ni Al Ni Ni Al Al Ni Ni Al Ni Al Al Ni Ni Al Al Ni Al Ni Ni Al Al Ni Ni Al Ni Al Al Ni Al Ni Al Ni Ni Al Ni Al Al Ni Al Ni Ni Al Al Ni Ni Al Ni Al Al Ni Ni Al Al Ni Al Ni Ni Al Al Ni Ni Al Ni Al Al Ni Al Ni Al Ni Ni Al Ni Al Al Ni Al Ni Ni Al Al Ni Ni Al Ni Al Al Ni Ni Al Al Ni Al Ni Ni Al Al Ni Ni Al Ni Al Al Ni Al Ni Al Ni Ni Al Ni Al Al Ni Al Ni Ni Al Al Ni Ni Al Ni Al Al Ni F", "lowest_form_A": [[-1.01, 5.8, 0.0], [-1.01, 8.28, 0.0], [-3.04, 9.89, 1.26], [-3.04, 7.44, 1.31], [-3.04, 7.44, 24.64], [-3.04, 9.89, 24.69], [3.04, 0.83, 0.0], [3.04, 3.32, 0.0], [1.01, 4.93, 1.26], [1.01, 2.48, 1.31], [1.01, 2.48, 24.64], [1.01, 4.93, 24.69], [3.04, 5.8, 0.0], [3.04, 8.28, 0.0], [1.01, 9.89, 1.26], [1.01, 7.44, 1.31], [1.01, 7.44, 24.64], [1.01, 9.89, 24.69], [7.09, 5.8, 0.0], [7.09, 8.28, 0.0], [5.06, 9.89, 1.26], [5.06, 7.44, 1.31], [5.06, 7.44, 24.64], [5.06, 9.89, 24.69], [-1.01, 6.61, 2.35], [-1.01, 9.1, 2.38], [-3.04, 5.79, 3.55], [-3.04, 8.29, 3.58], [-1.01, 7.46, 4.71], [-1.01, 4.98, 4.72], [-3.03, 6.64, 5.87], [-3.04, 9.11, 5.9], [-1.01, 5.8, 7.05], [-1.01, 8.28, 7.07], [-3.03, 9.93, 8.22], [-3.03, 7.46, 8.24], [-1.0, 6.64, 9.38], [-1.0, 9.13, 9.39], [-3.03, 5.81, 10.58], [-2.98, 8.31, 10.63], [-0.93, 7.5, 11.65], [-1.01, 5.03, 11.7], [-3.01, 9.11, 12.97], [-2.66, 6.61, 12.97], [-1.01, 5.03, 14.24], [-0.93, 7.5, 14.3], [-2.98, 8.31, 15.32], [-3.03, 5.81, 15.37], [-1.0, 9.13, 16.56], [-1.0, 6.64, 16.57], [-3.03, 7.46, 17.71], [-3.03, 9.93, 17.73], [-1.01, 8.28, 18.88], [-1.01, 5.8, 18.9], [-3.04, 9.11, 20.05], [-3.03, 6.64, 20.08], [-1.01, 4.98, 21.23], [-1.01, 7.46, 21.24], [-3.04, 8.29, 22.38], [-3.04, 5.79, 22.4], [-1.01, 9.1, 23.57], [-1.01, 6.61, 23.6], [3.04, 1.65, 2.35], [3.04, 4.14, 2.38], [1.01, 0.83, 3.55], [1.01, 3.33, 3.58], [3.04, 2.49, 4.71], [3.04, 0.01, 4.71], [1.01, 1.68, 5.87], [1.01, 4.15, 5.9], [3.04, 0.82, 7.02], [3.04, 3.29, 7.07], [1.0, 4.97, 8.22], [1.01, 2.5, 8.24], [3.04, 1.61, 9.33], [3.04, 4.17, 9.35], [1.0, 0.85, 10.58], [0.96, 3.35, 10.63], [3.04, 2.62, 11.44], [3.04, -0.14, 11.54], [0.98, 4.15, 12.98], [0.63, 1.65, 12.98], [3.04, -0.14, 14.41], [3.04, 2.62, 14.51], [0.96, 3.35, 15.32], [1.0, 0.85, 15.37], [3.04, 4.17, 16.6], [3.04, 1.61, 16.62], [1.0, 2.5, 17.71], [1.0, 4.97, 17.73], [3.04, 3.29, 18.88], [3.04, 0.82, 18.93], [1.01, 4.15, 20.05], [1.01, 1.68, 20.08], [3.04, 0.01, 21.24], [3.04, 2.49, 21.24], [1.01, 3.33, 22.38], [1.01, 0.83, 22.4], [3.04, 4.14, 23.57], [3.04, 1.64, 23.6], [3.04, 6.6, 2.34], [3.04, 9.1, 2.37], [1.01, 5.79, 3.55], [1.01, 8.29, 3.57], [3.04, 7.45, 4.7], [3.04, 4.97, 4.72], [1.01, 6.64, 5.86], [1.01, 9.12, 5.89], [3.04, 5.78, 7.04], [3.04, 8.25, 7.03], [1.01, 9.94, 8.21], [1.01, 7.45, 8.22], [3.04, 6.6, 9.37], [3.04, 9.08, 9.32], [1.02, 5.8, 10.57], [1.03, 8.29, 10.57], [3.04, 7.41, 11.66], [3.04, 4.99, 11.7], [1.05, 9.12, 12.97], [1.03, 6.61, 12.97], [3.04, 4.99, 14.24], [3.04, 7.41, 14.29], [1.03, 8.29, 15.38], [1.02, 5.8, 15.38], [3.04, 9.08, 16.63], [3.04, 6.6, 16.58], [1.01, 7.45, 17.73], [1.01, 9.94, 17.74], [3.04, 8.25, 18.92], [3.04, 5.79, 18.91], [1.01, 9.12, 20.06], [1.01, 6.64, 20.09], [3.04, 4.97, 21.23], [3.04, 7.45, 21.25], [1.01, 8.29, 22.38], [1.01, 5.79, 22.4], [3.04, 9.1, 23.58], [3.04, 6.6, 23.61], [7.09, 6.61, 2.35], [7.09, 9.1, 2.38], [5.06, 5.79, 3.55], [5.06, 8.29, 3.57], [7.09, 7.46, 4.71], [7.08, 4.98, 4.72], [5.06, 6.64, 5.86], [5.07, 9.12, 5.89], [7.08, 5.8, 7.05], [7.08, 8.28, 7.08], [5.07, 9.94, 8.21], [5.06, 7.45, 8.22], [7.07, 6.64, 9.38], [7.07, 9.13, 9.39], [5.06, 5.8, 10.57], [5.04, 8.29, 10.57], [7.0, 7.5, 11.65], [7.08, 5.03, 11.7], [5.02, 9.12, 12.98], [5.04, 6.61, 12.97], [7.08, 5.03, 14.24], [7.0, 7.5, 14.3], [5.04, 8.29, 15.38], [5.06, 5.8, 15.38], [7.07, 9.13, 16.56], [7.07, 6.64, 16.57], [5.06, 7.45, 17.73], [5.07, 9.94, 17.74], [7.08, 8.28, 18.88], [7.08, 5.8, 18.9], [5.06, 9.12, 20.06], [5.06, 6.64, 20.09], [7.08, 4.98, 21.23], [7.09, 7.46, 21.24], [5.06, 8.29, 22.38], [5.06, 5.79, 22.4], [7.09, 9.1, 23.57], [7.09, 6.61, 23.6], [3.04, 1.77, 12.98]], "top_of_the_easiest_route_A": [[-1.01, 5.8, 0.0], [-1.01, 8.28, 0.0], [-3.04, 9.89, 1.26], [-3.04, 7.44, 1.31], [-3.04, 7.44, 24.64], [-3.04, 9.89, 24.69], [3.04, 0.83, 0.0], [3.04, 3.32, 0.0], [1.01, 4.93, 1.26], [1.01, 2.48, 1.31], [1.01, 2.48, 24.64], [1.01, 4.93, 24.69], [3.04, 5.8, 0.0], [3.04, 8.28, 0.0], [1.01, 9.89, 1.26], [1.01, 7.44, 1.31], [1.01, 7.44, 24.64], [1.01, 9.89, 24.69], [7.09, 5.8, 0.0], [7.09, 8.28, 0.0], [5.06, 9.89, 1.26], [5.06, 7.44, 1.31], [5.06, 7.44, 24.64], [5.06, 9.89, 24.69], [-1.01, 6.61, 2.34], [-1.01, 9.1, 2.37], [-3.04, 5.8, 3.55], [-3.04, 8.3, 3.57], [-1.01, 7.46, 4.7], [-1.01, 4.99, 4.72], [-3.03, 6.66, 5.86], [-3.04, 9.13, 5.89], [-1.01, 5.81, 7.04], [-1.02, 8.28, 7.05], [-3.04, 9.96, 8.21], [-3.03, 7.48, 8.22], [-1.01, 6.64, 9.37], [-1.02, 9.14, 9.37], [-3.03, 5.84, 10.56], [-3.03, 8.33, 10.59], [-1.01, 7.49, 11.66], [-1.01, 5.05, 11.69], [-3.08, 9.1, 12.94], [-3.02, 6.63, 12.95], [-1.0, 5.0, 14.22], [-1.01, 7.45, 14.29], [-3.06, 8.3, 15.32], [-2.97, 5.82, 15.39], [-1.04, 9.1, 16.55], [-0.99, 6.59, 16.6], [-3.03, 7.46, 17.71], [-3.07, 9.93, 17.73], [-1.03, 8.26, 18.9], [-1.01, 5.78, 18.92], [-3.04, 9.11, 20.06], [-3.04, 6.64, 20.08], [-1.01, 4.97, 21.24], [-1.02, 7.45, 21.25], [-3.04, 8.29, 22.38], [-3.04, 5.79, 22.4], [-1.01, 9.1, 23.57], [-1.01, 6.6, 23.61], [3.04, 1.65, 2.35], [3.04, 4.14, 2.38], [1.01, 0.84, 3.55], [1.01, 3.33, 3.57], [3.04, 2.5, 4.71], [3.04, 0.03, 4.72], [1.01, 1.69, 5.87], [1.01, 4.16, 5.89], [3.04, 0.85, 7.04], [3.04, 3.32, 7.07], [1.01, 4.97, 8.23], [1.01, 2.51, 8.22], [3.05, 1.69, 9.36], [3.04, 4.18, 9.38], [1.01, 0.88, 10.52], [1.01, 3.38, 10.56], [3.05, 2.54, 11.63], [3.05, 0.09, 11.68], [1.01, 4.19, 12.94], [1.01, 1.81, 12.8], [3.31, 0.07, 14.22], [3.04, 2.49, 14.25], [1.01, 3.33, 15.29], [1.01, 1.0, 15.56], [3.03, 4.13, 16.54], [3.08, 1.64, 16.55], [1.01, 2.49, 17.75], [1.01, 4.93, 17.74], [3.04, 3.3, 18.87], [3.04, 0.82, 18.89], [1.01, 4.13, 20.07], [1.01, 1.66, 20.07], [3.04, 0.01, 21.22], [3.04, 2.49, 21.23], [1.01, 3.32, 22.38], [1.01, 0.83, 22.4], [3.04, 4.13, 23.58], [3.04, 1.65, 23.6], [3.04, 6.61, 2.34], [3.04, 9.1, 2.37], [1.01, 5.8, 3.54], [1.01, 8.3, 3.56], [3.04, 7.46, 4.7], [3.03, 4.99, 4.72], [1.01, 6.64, 5.84], [1.01, 9.12, 5.88], [3.03, 5.81, 7.04], [3.04, 8.28, 7.06], [1.01, 9.94, 8.19], [1.01, 7.45, 8.17], [3.03, 6.64, 9.37], [3.05, 9.14, 9.37], [1.01, 5.83, 10.57], [1.01, 8.28, 10.43], [3.04, 7.49, 11.66], [3.03, 5.05, 11.69], [1.01, 9.04, 12.63], [1.01, 6.64, 13.0], [3.03, 5.0, 14.22], [3.04, 7.45, 14.3], [1.01, 8.01, 15.62], [1.01, 5.72, 15.38], [3.07, 9.1, 16.55], [3.02, 6.59, 16.6], [1.01, 7.4, 17.83], [1.01, 9.89, 17.72], [3.05, 8.26, 18.9], [3.03, 5.78, 18.92], [1.01, 9.1, 20.07], [1.01, 6.62, 20.13], [3.03, 4.97, 21.24], [3.04, 7.45, 21.25], [1.01, 8.28, 22.38], [1.01, 5.78, 22.42], [3.04, 9.1, 23.57], [3.04, 6.6, 23.61], [7.09, 6.61, 2.35], [7.09, 9.1, 2.38], [5.06, 5.8, 3.55], [5.06, 8.3, 3.57], [7.09, 7.46, 4.71], [7.08, 4.99, 4.72], [5.06, 6.66, 5.86], [5.07, 9.13, 5.89], [7.08, 5.81, 7.04], [7.08, 8.28, 7.07], [5.07, 9.96, 8.21], [5.06, 7.48, 8.22], [7.07, 6.65, 9.36], [7.08, 9.14, 9.38], [5.05, 5.84, 10.56], [5.05, 8.32, 10.59], [7.08, 7.5, 11.63], [7.08, 5.05, 11.68], [5.1, 9.1, 12.94], [5.04, 6.63, 12.96], [6.82, 5.03, 14.21], [7.09, 7.45, 14.25], [5.08, 8.3, 15.32], [4.99, 5.82, 15.39], [7.1, 9.09, 16.54], [7.05, 6.6, 16.55], [5.05, 7.46, 17.72], [5.09, 9.93, 17.73], [7.08, 8.26, 18.87], [7.08, 5.79, 18.89], [5.07, 9.11, 20.06], [5.06, 6.64, 20.08], [7.08, 4.97, 21.22], [7.09, 7.45, 21.23], [5.07, 8.29, 22.38], [5.06, 5.79, 22.4], [7.09, 9.1, 23.58], [7.09, 6.6, 23.6], [1.02, -0.23, 14.28]]}, "run_times": ["search for forms and paths on the learned potential PET-MAD (177 atoms): 4,893 s on 16 vCPUs (AMD EPYC).", "r²SCAN relaxations of forms, paths and saddles in the DFT code, 29 runs (177 atoms): 147 to 2,284 s each on 16 vCPUs (AMD EPYC, Intel Xeon).", "search for forms and paths on the learned potential PET-MAD, 19 runs (129 to 177 atoms): 3 to 1,815 s each on 8 vCPUs (AMD EPYC, Intel Xeon).", "r²SCAN single point, with a search for lower electronic states, in the DFT code, 11 runs (177 atoms): 56 to 72 s each on one H100.", "PBEsol stresses of the perfect crystal, for its lattice, in the DFT code (2 atoms): 5 s on 16 vCPUs (AMD EPYC).", "PBEsol single point, with a search for lower electronic states, in the DFT code, 4 runs (177 atoms): 27 to 38 s each on one H100.", "RPBE stresses of the perfect crystal, for its lattice, in the DFT code (2 atoms): 7 s on 16 vCPUs (AMD EPYC).", "RPBE single point, with a search for lower electronic states, in the DFT code, 4 runs (177 atoms): 26 to 35 s each on one H100.", "r²SCAN single point, with a search for lower electronic states, in the DFT code, 5 runs (128 to 176 atoms): 307 to 982 s each on 16 vCPUs (AMD EPYC, Intel Xeon).", "PBEsol single point, with a search for lower electronic states, in the DFT code, 3 runs (129 to 176 atoms): 100 to 485 s each on 16 vCPUs (AMD EPYC, Intel Xeon, Intel Xeon 6975P-C).", "RPBE single point, with a search for lower electronic states, in the DFT code, 3 runs (129 to 176 atoms): 134 to 519 s each on 16 vCPUs (Intel Xeon, Intel Xeon 6975P-C).", "r²SCAN relaxations of forms, paths and saddles in the DFT code, 13 runs (129 atoms): 95 to 2,914 s each on 8 vCPUs (AMD EPYC, Intel Xeon).", "PBEsol single point, with a search for lower electronic states, in the DFT code (128 atoms): 19 s on one H200.", "RPBE single point, with a search for lower electronic states, in the DFT code (128 atoms): 20 s on one H200."]}